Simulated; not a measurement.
{"reaction": "RhH(CO)3 + H2S → RhH2(SH)(CO)3", "what": "Oxidative addition in the gas: the metal inserts into the S–H bond of H2S.", "about": "One reaction of two uncharged molecules in the gas. The first is a precursor for atomic layer or chemical vapour deposition, a fragment of one or the product of its earlier exchanges, and the other a co-reactant, etchant, by-product or radical that it may meet. Such reactions run where doses overlap, and are only analogues of those on a surface. The reaction was listed by rule, so the same pair may react faster in another way, and its molecules may never have been made. Each is taken as a monomer, though some, such as BH3 and many of Al's, dimerise. Formulas show which atoms are joined, and no multiple bonds.", "method": {"program": "PySCF 2.15.1, in Gaussian basis sets with density fitting. Elements beyond Kr have scalar-relativistic core potentials, and lighter ones no relativity.", "search": "The learned potential OrbMol-v2 searched each molecule's shapes, conformers and spins. It sought the path from random guesses with the bonds half made, and by drawing the free molecules together, and followed each saddle down on both sides. Isomers of one complex are taken to interconvert freely.", "structures": "The lowest few forms of each molecule and the lowest path's saddles were relaxed in ωB97X-D3(BJ), in def2-TZVP with def2-SVP on C and H. So were that path's intermediates, and the reactants' complex and the deepest one where the potential binds them by over 34 kJ/mol, in one whole spin. That functional also gave the harmonic vibrations (by finite differences), the dipoles, the Mayer bond orders and the Hirshfeld charges, whose free atoms are spherical, spin-restricted Hartree–Fock ones.", "energies": "Single points on those structures in def2-TZVPD, with no counterpoise correction. ωB97M-V is the main method, and each molecule has the spin that is lowest in it. Open shells are unrestricted, and so is a singlet saddle, pair's complex or molecule with a partly filled d shell, where ωB97X-D3(BJ) finds that lower. Those states were tested for stability only in that functional, from which the others start. The d⁰ molecules of Cr, Ru and Os were tested too, unless a doubt says otherwise, but are taken as open shells only where all four functionals prefer that by 8 kJ/mol or more, since exact exchange favours it. Other singlet molecules are restricted and untested. r²SCAN has no exact exchange, and usually puts barriers too low. Spin–orbit coupling is left out, but for the levels of free O, OH and halogen atoms, which are from separate first-order PBE0 runs in our DFT code.", "CCSD(T)": "On restricted Hartree–Fock orbitals with a frozen core, in def2-TZVPP, plus MP2's change on going to def2-QZVPP. It isn't extrapolated to a complete basis. Transition metals' outer s and p shells, and the d shells of Ga to Br and In to I, are correlated in these valence bases with no counterpoise correction, which overbinds their saddles and complexes (by up to 26 kJ/mol, or 39%, in a few tests in MP2).", "thermal_terms": "Ideal gases at 1 bar, of rigid rotors with unscaled harmonic vibrations, each in one conformer. The entropy of modes under about 100 cm⁻¹ is damped by Grimme's formula. All the methods share these terms.", "rates": "Transition-state theory from the free reactants over each saddle, with Eckart's tunnelling. That is in series with their meeting, as hard spheres 5 Å across, and with the products' parting, by detailed balance with such a meeting (or for a single product, with its falling apart at kT/h). They're forward rates, in the limit of high pressure, with any complex in a steady state. An error of 10 kJ/mol changes one eightfold at 300 °C. The shared entropies' error can be tenfold too, and isn't in the spread."}, "known_errors": ["Against measurements on small molecules, ωB97M-V missed three of our five marks. Its reaction enthalpies are off by 7 kJ/mol on average (8%) in 27 cases with no transition metal, which passed, and by 20 (24%) in 14 with one, which missed. Its 16 rates of abstraction are off threefold on average, which passed. Its 12 other rates are off twentyfold, and their changes between like cases by 106%, which missed. The worst are its only two of transition metals: Ti(NMe2)4 with NH3 is ten million times too slow, for no known reason, and Fe(CO)4 with H2, which changes spin, 20,000 times too fast. Its 20 activation energies are off by 7 kJ/mol (42%), which missed. In that order CCSD(T), which lacks that Ti case, is off by 6%, 16%, elevenfold, eightfold and 21%. Four more cases have no calculated rate. Nearly all the rates are of silanes and germanes, and none is of Mo, W, Ru, Rh or Ir, nor of an exchange between centres, a silylation, an addition to an oxo or a transfer of O.", "In 47 random cases with a rate, most of them small, a separate search from other random starts gave one over ten times higher in 1 (2%), by 300,000 times, and over ten times lower in 2.", "DFT refines only the potential's lowest saddle for a stage, unless that fails. "], "molecules": {"RhH(CO)3": {"spin": "singlet", "charges_e": ["Rh +0.07"], "dipole_D": 0.82, "symmetry_number": 2}, "H2S": {"spin": "singlet", "reacting_bonds": ["S–H 1.34 Å, order 0.99"], "charges_e": ["S -0.13"], "dipole_D": 1.16, "symmetry_number": 2}, "RhH2(SH)(CO)3": {"spin": "singlet", "reacting_bonds": ["Rh–S 2.44 Å, order 0.89", "Rh–H 1.58 Å, order 0.84"], "charges_e": ["Rh +0.23"], "dipole_D": 2.88, "symmetry_number": 1}}, "the_parted_bond_in_the_product": "S–H 4.02 Å, order 0.07", "reaction_enthalpy_at_298_K_kJ_mol": {"ωB97M-V": -11.8, "PW6B95-D3(BJ)": 1.5, "PBE0-D3(BJ)": -10.2, "r²SCAN-D4": -20.6, "CCSD(T)": -10.9, "range": "22.1 kJ/mol, 201% of their mean size", "signs": "too near zero to tell"}, "of_which_zero_point_kJ_mol": 10.6, "reaction_entropy_at_298_K_J_mol_K": -154.6, "ωB97M-V_reaction_free_energy_at_1_bar_kJ_mol": {"100 °C": 46.3, "200 °C": 62.1, "300 °C": 77.9, "400 °C": 93.5}, "paths": [{"whole_spin": "singlet", "tries": 192, "path": "The lowest found. A lower one may exist.", "stages": [{"saddle_between": "the reactants' complex and the product, by descents in DFT", "imaginary_mode_cm-1": "749i", "enthalpy_over_the_free_reactants_at_298_K_kJ_mol": {"ωB97M-V": 35.1, "PW6B95-D3(BJ)": 42.7, "PBE0-D3(BJ)": 28.7, "r²SCAN-D4": 15.5, "CCSD(T)": 27.9, "range": "27.2 kJ/mol, 91% of their mean size", "signs": "agree"}, "of_which_zero_point_kJ_mol": 4.0, "entropy_at_298_K_J_mol_K": -147.3, "parting": ["S–H 1.75 Å, order 0.37"], "forming": ["Rh–S 2.43 Å, order 0.72", "Rh–H 1.63 Å, order 0.56"], "charge_on_the_first_reactants_atoms_e": 0.14, "structure_Å": "Rh 0.00 0.00 0.00; C 0.15 0.43 -1.86; O 0.29 0.67 -2.97; C -1.98 -0.15 0.11; O -3.11 -0.28 0.18; C 0.27 1.68 1.14; O 0.52 2.59 1.76; H 1.57 -0.03 -0.12; S 0.40 -1.80 1.59; H 0.21 -1.61 -0.14; H -0.84 -2.31 1.68"}], "lowest_complexes_found": [{"what": "the reactants' complex", "enthalpy_over_the_free_reactants_at_298_K_kJ_mol": {"ωB97M-V": -23.0, "PW6B95-D3(BJ)": -18.8, "PBE0-D3(BJ)": -32.0, "r²SCAN-D4": -40.6, "range": "21.8 kJ/mol, 76% of their mean size", "signs": "agree"}, "entropy_at_298_K_J_mol_K": -141.7, "parting": ["S–H 1.34 Å, order 0.96"], "forming": ["Rh–S 2.50 Å, order 0.47", "Rh–H 3.10 Å, order 0.00"], "charge_on_the_first_reactants_atoms_e": -0.15}]}], "rates": {"°C": [100, 200, 300, 400], "log10_rate_constant_cm3_per_molecule_and_s": {"ωB97M-V": [-18.9, -17.8, -17.0, -16.4], "PW6B95-D3(BJ)": [-20.0, -18.6, -17.7, -17.0], "PBE0-D3(BJ)": [-18.0, -17.1, -16.4, -15.9], "r²SCAN-D4": [-16.2, -15.6, -15.2, -14.9], "CCSD(T)": [-17.9, -17.0, -16.3, -15.8], "range": [3.8, 3.0, 2.5, 2.1]}, "ωB97M-V_log10_chance_per_collision": [-9.5, -8.4, -7.7, -7.1], "ωB97M-V_limited_at_300_°C_by": "a saddle", "ωB97M-V_tunnelling_factor_at_the_highest_saddle": [1.5, 1.3, 1.2, 1.1]}, "doubts": ["A single product has to lose its energy in collisions, so at a reactor's low pressure the rate can be far lower, or the product may fall apart in another way.", "Some of these results are doubtful; see the notes after them."], "notes_on_the_results": {"doubts": ["The product's values are for its lowest isomer, whose new ligands are 175° apart. The path may end in a higher isomer that has them side by side, and no way between the two was sought."]}, "run_times": ["search over shapes, conformers and spins, with the learned potential OrbMol-v2, 3 runs (3 to 11 atoms): 6 to 50 s each on 4 vCPUs (AMD EPYC, Intel Xeon).", "ωB97X-D3(BJ) relaxations and vibrations, and single points in four functionals, in PySCF (8 atoms): 1,799 s on 16 vCPUs (Intel Xeon).", "ωB97X-D3(BJ) relaxations and vibrations, and single points in four functionals, in PySCF (3 atoms): 7 s on 4 vCPUs (Intel Xeon).", "ωB97X-D3(BJ) relaxations and vibrations, and single points in four functionals, in PySCF (11 atoms): 4,215 s on 8 vCPUs (AMD EPYC).", "search for a reaction's path, with the learned potential OrbMol-v2, 2 runs (11 atoms): 269 to 288 s each on 16 vCPUs (AMD EPYC, Intel Xeon).", "ωB97X-D3(BJ) saddle search and vibrations, and single points in four functionals, in PySCF (11 atoms): 1,479 s on 8 vCPUs (AMD EPYC).", "ωB97X-D3(BJ) relaxation of a complex, its vibrations, and single points in four functionals, in PySCF (11 atoms): 785 s on 8 vCPUs (AMD EPYC).", "CCSD(T) in a triple-zeta basis, and MP2 in that and a quadruple-zeta one, in PySCF, 3 runs (8 to 11 atoms): 935 to 2,037 s each on 16 vCPUs (AMD EPYC).", "CCSD(T) in a triple-zeta basis, and MP2 in that and a quadruple-zeta one, in PySCF (3 atoms): 4 s on 4 vCPUs (AMD EPYC)."]}